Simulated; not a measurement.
{"formula": "MgAu7", "space_group": "I4/mmm", "property": "plasma frequency and Fermi velocity", "method": {"name": "r²SCAN", "program": "Our DFT code and BoltzTraP2 26.3.1", "known_error": "In our tests on 28 metals, its plasma frequencies missed the measured ones by 13% in the median and were mostly too high, most of all in the magnets Fe and FeSn, at 1.7 and 2.6 times the measured."}, "notes": ["BoltzTraP2 interpolated the bands from 918 irreducible k-points. The sums over the Fermi surface are at 300 K, without spin–orbit coupling. The plasma frequency is Drude's, unscreened. All electrons are taken to have one mean free path λ, which isn't calculated. Correlations that make electrons heavier are left out."], "structure": {"cell": {"a": 4.081, "c": 16.702}, "sites": [["Mg", "2a", 0, 0, 0], ["Au", "2b", 0, 0, 0.5], ["Au", "4e", 0, 0, 0.2528], ["Au", "8g", 0, 0.5, 0.1222]], "relaxed_in": "r²SCAN", "starting_structure": "a guess, made by putting other elements into another crystal's structure, and relaxing or resizing it with learned potentials"}, "values": {"plasma_frequency_eV": 7.15, "rms_fermi_velocity_1e5_m_per_s": 11.3, "resistivity_times_mean_free_path_1e-16_ohm_m2": 11.5, "lowest_plasma_frequency_eV": 6.69, "highest_plasma_frequency_eV": 7.36, "resistivity_times_mean_free_path_along_best_axis_1e-16_ohm_m2": 11.0, "resistivity_times_mean_free_path_along_worst_axis_1e-16_ohm_m2": 12.4}, "ground_state": {"method": "r²SCAN", "program": "our DFT code", "energy_above_hull_meV_per_atom": 0, "magnetic_order": "none"}, "notes_on_the_results": {"notes": ["The plasma frequency is 7.36 eV in the ab plane and 6.69 along c, with a root mean square of 7.15. On their own k-mesh, these sums have 0.27 states per eV and atom at the Fermi level.", "The resistivity times λ is 11.0 × 10⁻¹⁶ Ω m² in the ab plane and 12.4 along c, with a harmonic mean of 11.5.", "The remaining notes are on the crystal's structure and ground state.", "An estimate puts this formula's other structure higher. It rests on a stored DFT result in VASP's r²SCAN+D3, shifted by a fit to the scale of our DFT code's r²SCAN. Only the shift depends on a structure that a learned potential relaxed."]}, "run_times": {"this_property": ["Our DFT code, r²SCAN single point with band energies, 2 runs (8 atoms, 400 k-points): 11 s (bands at 60 k-points) and 25 s (bands at 157 k-points) on 4 vCPUs (AMD EPYC).", "Our DFT code, r²SCAN single point with band energies, 5 runs (8 atoms, 400 k-points): from 13 s (bands at 351 k-points) to 19 s (bands at 918 k-points) on 16 vCPUs (AMD EPYC), summing to 75 s.", "BoltzTraP2, band interpolation and Boltzmann transport, 4 runs (8 atoms, 6 bands): from 11 s (60 irreducible k-points) to 15 s (918 irreducible k-points) on 4 vCPUs (Intel Xeon), summing to 49 s.", "Together these used 26 vCPU-minutes."]}}